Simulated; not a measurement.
{"material": "Cmc2₁ Si₂N₂O(110) on R-3c IrF₃(01-12)", "family": "junctions of semiconductors and insulators", "design": {"substrate": "IrF3", "film": "Si2N2O", "fit": 1}, "method": "One abrupt interface between two stoichiometric slabs in vacuum, at 0 K, with the film strained to the substrate. Indices are on the axes of each space group's standard setting. Each crystal was relaxed beforehand in r²SCAN+rVV10 in VASP. The learned potential PET-MAD ranked its faces and endings, and with D3 chose the arrangement, and but for magnetic metals and some other magnets set the film's thinning and inner displacements and each slab's far face, which DFT holds as they are. r²SCAN+rVV10 in our DFT code (PAW, 480 eV, dipole correction) relaxed up to 6 Å on each side of the interface, and the same atoms of each slab alone, for up to three pairs of endings. The values are those of the pair with the highest work of separation less the cost of its two cuts, which is the potential's less what the bare slabs gain in DFT. Band edges are those of the unstrained bulk crystals in HSE06, plus any spin–orbit shift from r²SCAN in VASP, lined up by the atoms' potentials in each slab's middle, and followed to the interface along any field there.", "check_against_measurements": {"summary": "The valence offsets were compared with published measurements on 103 pairs, whatever face was measured, and the conduction offsets on 40, many of them derived from measured gaps. They were 0.91 and 0.93 eV off (root mean square). Half of the valence offsets were within 0.38 eV, but 19 missed by over 1 eV, and the worst by 3.9 eV. Sorted afterwards, those with a face that is said to be made neutral by a partly filled plane, or with a warning of a field, did no better than predicting no change, and those with a gap of over 6 eV were about 1.2 eV off. The work and the dipole are unchecked. About a fifth of the library was added after this comparison: most of its magnets, ordered alloys and semimetals, every crystal of over 24 atoms, and those with Pr, Nd or a noble gas.", "properties": {"valence offset": {"bar": "missed, with a mean error in a change of 0.92 eV, against a bar of 0.35 and 1.76 for predicting no change", "least_change_taken_as_resolved": "0.95 eV"}, "conduction offset": {"bar": "missed, with a mean error in a change of 0.70 eV, against a bar of 0.35 and 1.42 for predicting no change", "least_change_taken_as_resolved": "0.95 eV"}}}, "known_limit": "Our DFT code often warns that a k-mesh, which is shifted off Γ, lacks the crystal's symmetry. For 107 bulk crystals with that warning, the HSE06 gaps were within 0.1 eV of VASP's. Its effect on the slabs is untested.", "warnings": ["Nothing tests how far the two crystals would react in time, or whether this interface could be grown. Other faces, endings or oxygen contents can give very different values."], "caution": "Some of these results are doubtful; see the notes after them.", "substrate": {"formula": "IrF3", "space_group": "R-3c", "lattice_lengths_A": [4.888, 4.888, 13.604], "face": "(01-12)", "cells_in_the_ending": 1, "outer_planes_before_relaxing": "F, F₂ at 1.2 Å, Ir₂ at 1.8 Å, F₂ at 2.4 Å (the cut goes through a plane of F₂, and leaves it partly filled, with F)", "on_the_relaxed_bare_face": "each element's outermost atom lies at a depth of 0.0 Å for F and 1.7 Å for Ir", "hse06_gap_eV": 3.23, "r2scan_rvv10_gap_without_spin_orbit_coupling_eV": 1.74, "spin_orbit_coupling_included": true, "bare_ionisation_energy_eV": 8.38, "bare_electron_affinity_eV": 5.15}, "film": {"formula": "Si2N2O", "space_group": "Cmc2_1", "lattice_lengths_A": [8.874, 5.489, 4.849], "face": "(110)", "cells_in_the_ending": 1, "outer_planes_before_relaxing": "SiN, O at 0.6 Å, N at 1.2 Å, Si₂ at 1.6 Å", "on_the_relaxed_bare_face": "each element's outermost atom lies at a depth of 0.0 Å for N, 0.4 Å for Si and 0.5 Å for O", "note": "The lattice lengths are the unstrained crystal's, and the bare levels the strained film's.", "hse06_gap_eV": 6.65, "r2scan_rvv10_gap_without_spin_orbit_coupling_eV": 5.54, "spin_orbit_coupling_included": false, "bare_ionisation_energy_eV": 7.93, "bare_electron_affinity_eV": 1.28}, "fit": "1 cell of Si₂N₂O(110) on 1 of IrF₃(01-12), with [001] along [2-1-10], in 26.1 Å² and 88 atoms; the film is strained by +2.4% and +0.8% in the plane and −1.3% along its normal", "values": {"valence_offset_eV": -0.84, "conduction_offset_eV": 2.58, "work_of_separation_J_per_m2": 2.15, "shortest_distance_across_A": 1.79, "interface_dipole_eV": -1.28, "alignment": "straddling (type I), with the lower conduction edge in IrF₃ and the higher valence edge in IrF₃"}, "standard_errors": {}, "definitions": {"valence_offset_eV": "The film's valence edge less the substrate's.", "conduction_offset_eV": "The film's conduction edge less the substrate's.", "work_of_separation_J_per_m2": "The energy to part the interface into two relaxed slabs, with the film still strained.", "shortest_distance_across_A": "The shortest distance between an atom of the substrate and one of the film.", "interface_dipole_eV": "How far joining raises the film's levels against the substrate's, from where a common vacuum level puts them."}, "search": ["the learned potential PET-MAD, with D3's dispersion, relaxed 32 placings, and has a work of separation of 2.19 J/m² for this one", "IrF₃ ends, before relaxing and in one cell of its face, in F, F₂ at 1.2 Å, Ir₂ at 1.8 Å, F₂ at 2.4 Å (the cut goes through a plane of F₂, and leaves it partly filled, with F)", "Si₂N₂O ends, before relaxing and in one cell of its face, in SiN, O at 0.6 Å, N at 1.2 Å, Si₂ at 1.6 Å"], "other_endings": [], "bonding": "shortest distance across 1.79 Å (Si–F, the film's atom first); contacts within 1.17 times their covalent radii and 0.7 Å of both atoms' shortest: Si–F 3.8 per nm² at 1.79 Å, N–Ir 3.8 per nm² at 2.09 Å", "structure": {"cell_A": [[4.888, 0.0, 0.0], [0.0, 5.341, 0.0], [0.0, 0.0, 51.84]], "symbols": "F F F Ir Ir F F F F F F Ir Ir F F F F F F Ir Ir F F F F F F Ir Ir F F F F F F Ir Ir F F F F F F Ir Ir F F F N Si O N Si Si N O Si N N Si O N Si Si N O Si N N Si O N Si Si N O Si N N Si O N Si Si N O Si N", "substrate_atoms": 48, "positions_from_the_learned_potential_A": [[3.96, 2.57, 6.55], [1.53, 3.2, 7.56], [0.71, 0.54, 7.54], [4.79, 2.25, 8.24], [2.34, 4.91, 8.24], [3.15, 1.31, 8.87], [4.02, 3.98, 8.87], [1.57, 4.66, 10.05], [0.83, 1.97, 10.05], [4.1, 0.01, 11.21], [3.24, 2.68, 11.22], [2.45, 4.41, 11.85], [4.89, 1.74, 11.86], [0.79, 3.47, 12.5], [1.65, 0.8, 12.5], [4.02, 1.52, 13.66], [3.31, 4.19, 13.66], [1.65, 2.24, 14.82], [0.79, 4.91, 14.82], [0.0, 1.3, 15.46], [2.44, 3.97, 15.46], [3.23, 0.36, 16.1], [4.1, 3.03, 16.1], [1.58, 3.75, 17.26], [0.87, 1.08, 17.26], [4.1, 4.48, 18.42], [3.23, 1.81, 18.42], [2.44, 3.54, 19.05], [0.0, 0.87, 19.05], [0.79, 2.6, 19.69], [1.65, 5.27, 19.69], [4.02, 0.65, 20.85], [3.31, 3.32, 20.85], [1.65, 1.37, 22.01], [0.79, 4.04, 22.01], [0.0, 0.43, 22.66], [2.44, 3.1, 22.65], [3.24, 4.82, 23.29], [4.09, 2.15, 23.3], [1.6, 2.91, 24.45], [0.82, 0.2, 24.49], [4.2, 3.49, 25.64], [3.27, 0.75, 25.59], [2.56, 2.5, 26.19], [0.01, 5.24, 26.36], [0.89, 1.61, 26.9], [1.83, 4.35, 27.01], [3.52, 2.04, 27.81], [1.72, 0.61, 45.29], [0.23, 0.98, 44.85], [4.56, 2.48, 44.74], [4.15, 5.13, 44.16], [2.45, 0.04, 43.9], [0.04, 3.67, 43.64], [1.73, 3.87, 43.34], [2.3, 1.18, 42.71], [2.49, 2.74, 42.25], [4.17, 3.16, 42.18], [1.72, 2.9, 40.72], [0.05, 3.3, 40.64], [4.7, 4.82, 40.11], [4.17, 2.15, 39.58], [2.49, 2.4, 39.25], [0.05, 0.69, 39.04], [1.73, 0.93, 38.72], [2.26, 3.61, 38.18], [2.49, 5.13, 37.65], [4.17, 0.19, 37.57], [1.72, 5.28, 36.11], [0.05, 0.34, 36.04], [4.7, 1.87, 35.51], [4.17, 4.54, 34.97], [2.49, 4.78, 34.65], [0.05, 3.07, 34.43], [1.73, 3.32, 34.11], [2.26, 0.65, 33.57], [2.49, 2.18, 33.04], [4.16, 2.61, 32.95], [1.69, 2.26, 31.53], [0.04, 2.74, 31.4], [4.72, 4.28, 30.85], [4.14, 1.59, 30.35], [2.47, 1.88, 30.03], [0.02, 0.14, 29.74], [1.69, 0.47, 29.4], [2.02, 3.23, 29.24], [2.55, 4.59, 28.59], [4.17, 4.89, 28.29]], "relaxed_positions_A": [[3.96, 2.57, 6.55], [1.53, 3.2, 7.56], [0.71, 0.54, 7.54], [4.79, 2.25, 8.24], [2.34, 4.91, 8.24], [3.15, 1.31, 8.87], [4.02, 3.98, 8.87], [1.57, 4.66, 10.05], [0.83, 1.97, 10.05], [4.1, 0.01, 11.21], [3.24, 2.68, 11.22], [2.45, 4.41, 11.85], [4.89, 1.74, 11.86], [0.79, 3.47, 12.5], [1.65, 0.8, 12.5], [4.02, 1.52, 13.66], [3.31, 4.19, 13.66], [1.65, 2.24, 14.82], [0.79, 4.91, 14.82], [0.0, 1.3, 15.46], [2.44, 3.97, 15.46], [3.23, 0.36, 16.1], [4.1, 3.03, 16.1], [1.58, 3.75, 17.26], [0.87, 1.08, 17.26], [4.1, 4.48, 18.42], [3.23, 1.81, 18.42], [2.44, 3.54, 19.05], [0.0, 0.87, 19.05], [0.79, 2.6, 19.69], [1.65, 5.27, 19.69], [4.02, 0.65, 20.85], [3.31, 3.32, 20.85], [1.65, 1.37, 22.01], [0.79, 4.04, 22.01], [0.0, 0.43, 22.66], [2.44, 3.11, 22.64], [3.23, 4.83, 23.28], [4.09, 2.16, 23.29], [1.57, 2.94, 24.44], [0.83, 0.24, 24.48], [4.2, 3.53, 25.61], [3.29, 0.78, 25.55], [2.57, 2.51, 26.15], [0.01, 5.26, 26.36], [0.92, 1.63, 26.89], [1.84, 4.35, 26.98], [3.55, 2.03, 27.73], [1.72, 0.62, 45.3], [0.23, 0.99, 44.86], [4.56, 2.49, 44.74], [4.15, 5.14, 44.17], [2.45, 0.04, 43.91], [0.03, 3.68, 43.64], [1.72, 3.88, 43.34], [2.29, 1.19, 42.72], [2.49, 2.75, 42.26], [4.16, 3.16, 42.18], [1.72, 2.91, 40.72], [0.04, 3.3, 40.65], [4.7, 4.83, 40.12], [4.17, 2.16, 39.59], [2.49, 2.41, 39.26], [0.04, 0.7, 39.05], [1.73, 0.94, 38.73], [2.25, 3.61, 38.19], [2.49, 5.14, 37.66], [4.16, 0.2, 37.58], [1.72, 5.29, 36.12], [0.04, 0.34, 36.04], [4.7, 1.87, 35.51], [4.17, 4.54, 34.98], [2.49, 4.79, 34.65], [0.04, 3.08, 34.44], [1.73, 3.33, 34.12], [2.25, 0.66, 33.58], [2.48, 2.18, 33.05], [4.16, 2.61, 32.96], [1.7, 2.28, 31.53], [0.04, 2.74, 31.41], [4.72, 4.28, 30.85], [4.16, 1.6, 30.34], [2.48, 1.87, 30.04], [0.04, 0.14, 29.74], [1.71, 0.46, 29.39], [2.04, 3.2, 29.19], [2.57, 4.58, 28.6], [4.19, 4.88, 28.29]], "largest_force_eV_per_A": 0.049}, "notes_on_the_results": {"warnings": ["Alone, the slab of IrF₃ has states deep in its gap, as a face that isn't fully reconstructed does. Its bare levels, the dipole and the work may therefore be far from a real surface's, and so may the line-up where the crystals hardly bond."]}, "run_times": ["structure search with the learned potential PET-MAD and D3 (88 atoms): 280 s on 16 vCPUs (Intel Xeon).", "r²SCAN+rVV10 potentials and edges of a bulk crystal in our DFT code, 2 runs (8 to 10 atoms): 5 to 12 s each on 16 vCPUs (AMD EPYC).", "HSE06 band edges of a bulk crystal in our DFT code, 2 runs (8 to 10 atoms): 7 to 9 s each on 16 vCPUs (AMD EPYC).", "r²SCAN+rVV10 relaxation of a slab in our DFT code, 3 runs (40 to 88 atoms): 25 to 228 s each on 16 vCPUs (AMD EPYC, Intel Xeon).", "r²SCAN+rVV10 single point of a slab in our DFT code, 3 runs (40 to 88 atoms): 13 to 65 s each on 16 vCPUs (AMD EPYC, Intel Xeon)."]}